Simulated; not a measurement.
{"formula": "Mn3Al9Ge", "space_group": "P6_3/mmc", "property": "magnetocrystalline anisotropy and orbital moments", "method": {"name": "r²SCAN with spin–orbit coupling, in the projected form, by second variation, summed by tetrahedra, without the spins' canting", "program": "dft", "known_error": "On 20 ferromagnetic metals in our tests, given their measured structures and orders, it had the measured easy direction for 16 and the anisotropy constant within a factor of two for 10, but another order can reverse its sign. r²SCAN has no unique form for spins that can tilt. On 60 random magnets with small cells, in the DFT code but with smearing, older PAW data and coarser k-meshes, the spin–orbit part in its multicollinear form, which we trust less, differed from the projected form's by a median of 21%, and had the other sign for 6."}, "notes": ["The anisotropy is for 0 K, and includes the dipolar energy. We haven't tested the orbital moments against measurements.", "An element's sites are numbered as they come in the structure.", "The remaining notes are on the crystal's structure and ground state.", "r²SCAN can give a metal moments that are too large, or that the real one lacks, and can choose the wrong order."], "caution": "The crystal's structure or ground state is in some doubt; see the notes after the results.", "values": {"anisotropy_constant_MJ_per_m3": -0.19, "anisotropy_energy_meV_per_magnetic_atom": -0.074, "easy_plane_at_right_angles_to": "c", "direction_is_clear_of_the_k_point_error": true, "orbital_moments_μB": {"spins along c": {"Mn": 0.017}, "spins along a": {"Mn": 0.021}}}, "structure": {"cell": {"a": 7.532, "c": 7.771}, "sites": [["Mn", "6h", 0.1186, 0.2372, 0.25], ["Al", "6h", 0.4587, 0.9174, 0.25], ["Al", "12k", 0.2051, 0.4102, 0.562], ["Ge", "2a", 0, 0, 0]], "relaxed_in": "r²SCAN", "starting_structure": "a guess, made by putting other elements into another crystal's structure, and relaxing or resizing it with learned potentials"}, "ground_state": {"method": "r²SCAN", "program": "dft", "energy_above_hull_meV_per_atom": 33, "magnetic_order": "antiferromagnetic", "kind_of_order_is_decided_in_this_method": false}, "notes_on_the_results": {"notes": ["In the calculated order, spins are parallel out to 2.68 Å, and opposed in all of the Mn–Mn pairs at 4.18 Å and in none at 4.85 Å. The real crystal's pattern can be another.", "Spin–orbit coupling is added to the collinear state by second variation. In r²SCAN the spin moments within atomic spheres are Mn ±2.28, Al1 ±0.04 μB.", "The spins lie in the plane at right angles to c. Along c they cost 0.074 meV per magnetic atom more, so K = −0.186 MJ/m³, to within about 0.030 from the k-points and how they are summed.", "In meV per magnetic atom, the energy along a less that along c is made of −0.026 from spin–orbit coupling in second variation with smearing, −0.006 from removing the smearing and −0.042 from the dipolar fields between the atoms (without a sample's shape). Half the change in each element's spin–orbit energy is Mn −0.011, Al −0.005, Ge −0.011. That splits what two elements cause together equally between them, and would add up to the first part if second order were exact.", "Orbital moments are means over a site's atoms, projected on orthogonalised (Löwdin) atomic orbitals, in second variation, and positive where parallel to the atom's spin.", "The dipolar part is summed over the spin density of the run without spin–orbit coupling. It leaves out each atom's field on itself, taking an atom to be all the points that lie nearest to it.", "In its projected form, r²SCAN sees the spin density only along the direction that is being tested, so a tilt of the spins away from that direction has no exchange field. Symmetry lets the spins cant when they lie along some of these directions. The projected form leaves out the energy of that canting, which can exceed the whole anisotropy, and reverse its sign.", "The finest k-mesh has 3,375 points. The directions' energies are summed on it by tetrahedra, which have no smearing but converge more slowly with the k-mesh. The density, the spin and orbital moments and the elements' shares have a Gaussian smearing of 0.1 eV. The PAW data and the cutoff, of 528 eV, are the defaults of the DFT code.", "The remaining notes are on the crystal's structure and ground state.", "The magnetic order is undecided, since the lowest states are too close to rank with confidence."]}, "run_times": {"this_property": ["r²SCAN single point (26 atoms, 5×5×5 k-mesh, spin-polarised): 56 s on 4 vCPUs (Intel Xeon).", "NumPy and SciPy, dipolar sum over the spin density: 30 s on 4 vCPUs (Intel Xeon).", "r²SCAN single point with force-theorem magnetic anisotropy, continued from the converged state, 2 runs (26 atoms, 5×5×5 k-mesh, spin-polarised): 7.5 min (10×10×10 k-mesh for the non-self-consistent bands) and 12 min (15×15×15 k-mesh for the non-self-consistent bands) on 4 vCPUs (Intel Xeon).", "Together these used 83 vCPU-minutes."]}}